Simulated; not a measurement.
{"property": "energy of a planar fault", "host": "ZrC", "host_structure": "rock-salt", "fault": "coherent twin boundary through the cations on (1 1 1)", "series": ["The coherent twin boundary through the cations on (1 1 1) in rock-salt crystals", "Planar faults in rock-salt ZrC"], "definition": "The energy is the excess over the perfect crystal, for each unit of the fault's area. The crystal is mirrored across the boundary.", "method": "r²SCAN, with plane waves and PAW, in a periodic cell of 24 atoms with no vacuum, and two boundaries in its 33 Å. The learned potential PET-MAD relaxed 4 shaken starts, and 4 in cells doubled in the plane. r²SCAN relaxed the ideal structure, the potential's lowest and a shake of the best, with the atoms and the cell's third vector free. No atom was added or removed. The plane waves faded out smoothly about a cutoff of 390 eV, with Gaussian smearing of 0.2 eV, and energies are taken to zero width. It was relaxed on 12×12×2 k-points, and its energy is on 24×24×3. The DFT code's search for lower electronic states ran on each final structure, and included magnetic ones. PBEsol, RPBE and LDA repeated it as single points on r²SCAN's structures, at 390, 390 and 390 eV. The structures were scaled by 0.991 for PBEsol, 1.004 for RPBE and 0.985 for LDA, which brings the pure host to that functional's own volume. There is no spin–orbit coupling, and no vibration or temperature. Neighbours are listed out to 2.87 Å, or to 1.22 times the nearest one's distance if that is more.", "known_errors": "Boundaries of this sort haven't been checked against measurements. Cells half as long again moved 14 faults' energies by 1.2 mJ/m² (0.5%) on average, and at most by 9 (2.5%). A search with about three times the starts changed none of 19 boundaries drawn at random. A metal's expansion is an estimate, corrected by the finer mesh's stress and a guessed stiffness, and can differ by 0.05 Å from its relaxed structure's.", "fault_energy_mJ_per_m2": {"r2SCAN": 778, "PBEsol": 701, "RPBE": 694, "LDA": 712}, "agreement": "The methods agree on the sign. They span 84, or 12% of their mean size.", "at_the_fault_r2SCAN": {"energy_for_each_cell_of_the_plane_meV": 466.8, "area_of_that_cell_ang2": 9.61, "on_the_coarser_mesh_mJ_per_m2": 782, "expansion_along_the_normal_ang": 0.01, "nearest_inequivalent_atoms": [{"element": "Zr", "height_ang": -5.44, "neighbours_ang": "3 C at 2.350, 3 C at 2.358", "bader_charge_e": 2.0}, {"element": "C", "height_ang": -4.09, "neighbours_ang": "3 Zr at 2.350, 3 Zr at 2.359", "bader_charge_e": -2.0}, {"element": "Zr", "height_ang": -2.73, "neighbours_ang": "3 C at 2.341, 3 C at 2.359", "bader_charge_e": 2.0}, {"element": "C", "height_ang": -1.39, "neighbours_ang": "3 Zr at 2.341, 3 Zr at 2.375, 1 C at 2.785", "bader_charge_e": -1.98}, {"element": "Zr", "height_ang": 0.0, "neighbours_ang": "6 C at 2.375", "bader_charge_e": 1.94}]}, "starts_on_the_coarser_mesh_r2SCAN": [{"start": "the ideal structure", "atoms": 24, "energy_mJ_per_m2": 782, "sideways_move_from_the_ideal_ang": 0.0, "ended": "as the one given"}, {"start": "the potential's lowest", "atoms": 24, "energy_mJ_per_m2": 782, "sideways_move_from_the_ideal_ang": 0.0}, {"start": "a shake of the best", "atoms": 24, "energy_mJ_per_m2": 782, "sideways_move_from_the_ideal_ang": 0.0}], "perfect_crystal_r2SCAN": {"space_group": "Fm-3m (225)", "unstrained_cell_to_which_the_indices_refer": {"a_ang": 4.712, "b_ang": 4.712, "c_ang": 4.712, "alpha": 90.0, "beta": 90.0, "gamma": 90.0}, "bulk_modulus_at_fixed_shape_and_sites_GPa": 230, "atoms": [{"element": "C", "neighbours_ang": "6 Zr at 2.356", "bader_charge_e": -2.0}, {"element": "Zr", "neighbours_ang": "6 C at 2.356", "bader_charge_e": 2.0}]}, "structure_r2SCAN": {"space_group": "P6_3/mmc (194)", "cell_ang": [[3.332, 0.0, 0.0], [1.666, 2.885, 0.0], [0.0, 0.0, 32.659]], "atoms_ang": ["Zr 1.666 0.962 0.005", "C 3.332 1.924 1.362", "Zr 0.000 0.000 2.727", "C 1.666 0.962 4.077", "Zr 3.332 1.924 5.443", "C 0.000 0.000 6.777", "Zr 1.666 0.962 8.170", "C 0.000 0.000 9.563", "Zr 3.332 1.924 10.897", "C 1.666 0.962 12.263", "Zr 0.000 0.000 13.613", "C 3.332 1.924 14.978", "Zr 1.666 0.962 16.335", "C 0.000 0.000 17.692", "Zr 3.332 1.924 19.056", "C 1.666 0.962 20.407", "Zr 0.000 0.000 21.773", "C 3.332 1.924 23.107", "Zr 1.666 0.962 24.500", "C 3.332 1.924 25.892", "Zr 0.000 0.000 27.227", "C 1.666 0.962 28.593", "Zr 3.332 1.924 29.943", "C 0.000 0.000 31.307"]}, "run_times": ["r²SCAN relaxation of the perfect crystal, in the DFT code (2 atoms): 15 s on 8 vCPUs (AMD EPYC).", "a search of a boundary's structures on the learned potential PET-MAD (24 atoms): 40 s on 16 vCPUs (Intel Xeon).", "r²SCAN relaxation of a fault, with single points of it and of the perfect crystal, in the DFT code (24 atoms): 468 s on 16 vCPUs (Intel Xeon).", "PBEsol search for the perfect crystal's volume, in the DFT code (2 atoms): 8 s on 8 vCPUs (AMD EPYC 9755).", "PBEsol single points on r²SCAN's structures, in the DFT code (24 atoms): 86 s on 16 vCPUs (Intel Xeon).", "RPBE search for the perfect crystal's volume, in the DFT code (2 atoms): 9 s on 8 vCPUs (AMD EPYC 9755).", "RPBE single points on r²SCAN's structures, in the DFT code (24 atoms): 81 s on 16 vCPUs (AMD EPYC).", "LDA search for the perfect crystal's volume, in the DFT code (2 atoms): 9 s on 8 vCPUs (AMD EPYC 9755).", "LDA single points on r²SCAN's structures, in the DFT code (24 atoms): 182 s on 16 vCPUs (Intel Xeon)."]}